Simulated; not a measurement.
{"material": "F-43m BeSe(110) on R3m GeTe(11-20)", "family": "junctions of semiconductors and insulators", "design": {"substrate": "GeTe", "film": "BeSe", "fit": 1}, "method": "One abrupt interface between two stoichiometric slabs in vacuum, at 0 K, with the film strained to the substrate. Indices are on the axes of each space group's standard setting. Each crystal was relaxed beforehand in r²SCAN+rVV10 in VASP. The learned potential PET-MAD ranked its faces and endings, and with D3 chose the arrangement, and but for magnetic metals and some other magnets set the film's thinning and inner displacements and each slab's far face, which DFT holds as they are. r²SCAN+rVV10 in our DFT code (PAW, 480 eV, dipole correction) relaxed up to 6 Å on each side of the interface, and the same atoms of each slab alone, for up to three pairs of endings. The values are those of the pair with the highest work of separation less the cost of its two cuts, which is the potential's less what the bare slabs gain in DFT. Band edges are those of the unstrained bulk crystals in HSE06, plus any spin–orbit shift, lined up by the atoms' potentials in each slab's middle, and followed to the interface along any field there. The spin–orbit shifts of GeTe are HSE06's own, on that build. They're how far the whole zone's edges move, against the mean potential, when the coupling is turned on. The spin–orbit shifts of BeSe are from r²SCAN in VASP.", "check_against_measurements": {"summary": "The valence offsets were compared with published measurements on 103 pairs, whatever face was measured, and the conduction offsets on 40, many of them derived from measured gaps. They were 0.91 and 0.93 eV off (root mean square). Half of the valence offsets were within 0.38 eV, but 19 missed by over 1 eV, and the worst by 3.9 eV. Sorted afterwards, those with a face that is said to be made neutral by a partly filled plane, or with a warning of a field, did no better than predicting no change, and those with a gap of over 6 eV were about 1.2 eV off. The work and the dipole are unchecked. About a fifth of the library was added after this comparison: most of its magnets, ordered alloys and semimetals, every crystal of over 24 atoms, and those with Pr, Nd or a noble gas.", "properties": {"valence offset": {"bar": "missed, with a mean error in a change of 0.92 eV, against a bar of 0.35 and 1.76 for predicting no change", "least_change_taken_as_resolved": "0.95 eV"}, "conduction offset": {"bar": "missed, with a mean error in a change of 0.70 eV, against a bar of 0.35 and 1.42 for predicting no change", "least_change_taken_as_resolved": "0.95 eV"}}}, "known_limit": "Our DFT code often warns that a k-mesh, which is shifted off Γ, lacks the crystal's symmetry. For 107 bulk crystals with that warning, the HSE06 gaps were within 0.1 eV of VASP's. Its effect on the slabs is untested.", "warnings": ["Nothing tests how far the two crystals would react in time, or whether this interface could be grown. Other faces, endings or oxygen contents can give very different values."], "caution": "Some of these results are doubtful; see the notes after them.", "substrate": {"formula": "GeTe", "space_group": "R3m", "lattice_lengths_A": [4.177, 4.177, 10.751], "face": "(11-20)", "cells_in_the_ending": 1, "outer_planes_before_relaxing": "GeTe, GeTe at 2.1 Å", "on_the_relaxed_bare_face": "each element's outermost atom lies at a depth of 0.0 Å for Te and 0.2 Å for Ge", "hse06_gap_eV": 0.6, "r2scan_rvv10_gap_without_spin_orbit_coupling_eV": 0.55, "spin_orbit_coupling_included": true, "bare_ionisation_energy_eV": 4.65, "bare_electron_affinity_eV": 4.05}, "film": {"formula": "BeSe", "space_group": "F-43m", "lattice_lengths_A": [5.156, 5.156, 5.156], "face": "(110)", "cells_in_the_ending": 1, "outer_planes_before_relaxing": "BeSe, BeSe at 1.8 Å", "on_the_relaxed_bare_face": "each element's outermost atom lies at a depth of 0.0 Å for Se and 0.5 Å for Be", "note": "The lattice lengths are the unstrained crystal's, and the bare levels the strained film's.", "hse06_gap_eV": 3.34, "r2scan_rvv10_gap_without_spin_orbit_coupling_eV": 3.06, "spin_orbit_coupling_included": true, "bare_ionisation_energy_eV": 6.46, "bare_electron_affinity_eV": 3.13}, "fit": "4 cells of BeSe(110) on 3 of GeTe(11-20), with [1-10] along [1-102], in 77.8 Å² and 146 atoms; the film is strained by +4.3% and −0.8% in the plane and −0.2% along its normal", "values": {"valence_offset_eV": -1.56, "conduction_offset_eV": 1.17, "work_of_separation_J_per_m2": 0.22, "shortest_distance_across_A": 2.66, "interface_dipole_eV": 0.25, "alignment": "straddling (type I), with the lower conduction edge in GeTe and the higher valence edge in GeTe"}, "standard_errors": {}, "definitions": {"valence_offset_eV": "The film's valence edge less the substrate's.", "conduction_offset_eV": "The film's conduction edge less the substrate's.", "work_of_separation_J_per_m2": "The energy to part the interface into two relaxed slabs, with the film still strained.", "shortest_distance_across_A": "The shortest distance between an atom of the substrate and one of the film.", "interface_dipole_eV": "How far joining raises the film's levels against the substrate's, from where a common vacuum level puts them."}, "search": ["the learned potential PET-MAD, with D3's dispersion, relaxed 32 placings, and has a work of separation of 0.26 J/m² for this one", "GeTe ends, before relaxing and in one cell of its face, in GeTe, GeTe at 2.1 Å", "BeSe ends, before relaxing and in one cell of its face, in BeSe, BeSe at 1.8 Å"], "other_endings": [], "bonding": "shortest distance across 2.66 Å (Be–Te, the film's atom first); contacts within 1.17 times their covalent radii and 0.7 Å of both atoms' shortest: Be–Te 1.3 per nm² at 2.66 Å", "structure": {"cell_A": [[4.6, 6.002, 0.0], [-8.358, 6.002, 0.0], [0.0, 0.0, 53.76]], "symbols": "Ge Te Ge Te Ge Te Ge Te Ge Te Ge Te Ge Te Ge Te Ge Te Ge Te Ge Te Ge Te Ge Te Ge Te Ge Te Ge Te Ge Te Ge Te Ge Te Ge Te Ge Te Ge Te Ge Te Ge Te Ge Te Ge Te Ge Te Ge Te Ge Te Ge Te Ge Te Ge Te Ge Te Be Se Be Se Be Se Be Se Be Se Be Se Be Se Be Se Be Se Be Se Be Se Be Se Be Se Be Se Be Se Be Se Be Se Be Se Be Se Be Se Be Se Be Se Be Se Be Se Be Se Be Se Be Se Be Se Be Se Be Se Be Se Be Se Be Se Be Se Be Se Be Se Be Se Be Se Be Se Be Se", "substrate_atoms": 66, "positions_from_the_learned_potential_A": [[-4.34, 6.07, 7.02], [0.07, 8.76, 6.75], [-1.96, 8.94, 8.63], [-6.56, 5.78, 8.82], [-4.13, 6.08, 11.09], [0.1, 8.8, 11.02], [-1.76, 8.99, 13.08], [-6.51, 5.79, 13.08], [-4.06, 5.99, 15.17], [0.11, 8.8, 15.17], [-1.76, 8.99, 17.26], [-6.51, 5.79, 17.26], [-4.06, 5.99, 19.34], [0.11, 8.8, 19.34], [-1.76, 8.99, 21.43], [-6.51, 5.79, 21.43], [-4.14, 6.12, 23.49], [0.08, 8.8, 23.47], [-1.77, 9.0, 25.65], [-6.53, 5.81, 25.68], [-4.31, 6.03, 27.82], [0.27, 8.81, 27.44], [4.3, 6.07, 7.02], [-4.25, 8.76, 6.75], [2.08, 2.94, 8.63], [2.08, 5.78, 8.82], [-0.09, 0.08, 11.09], [-4.22, 8.8, 11.02], [2.28, 2.99, 13.08], [2.13, 5.79, 13.08], [4.58, 5.99, 15.17], [-4.21, 8.8, 15.17], [2.28, 2.99, 17.26], [2.13, 5.79, 17.26], [4.58, 5.99, 19.34], [-4.21, 8.8, 19.34], [2.28, 2.99, 21.43], [2.13, 5.79, 21.43], [-0.03, 0.06, 23.48], [-4.24, 8.81, 23.51], [2.03, 2.88, 26.11], [2.05, 5.72, 25.77], [4.26, 6.03, 27.54], [-4.3, 8.73, 28.14], [-0.02, 6.07, 7.02], [-0.21, 2.76, 6.75], [-2.24, 2.94, 8.63], [-2.24, 5.78, 8.82], [0.19, 6.08, 11.09], [-0.18, 2.79, 11.02], [-2.04, 2.99, 13.08], [-2.19, 5.79, 13.08], [0.26, 5.99, 15.17], [-0.17, 2.79, 15.17], [-2.04, 2.99, 17.26], [-2.19, 5.79, 17.26], [0.26, 5.99, 19.34], [-0.17, 2.79, 19.34], [-2.04, 2.99, 21.43], [-2.19, 5.79, 21.43], [0.18, 6.02, 23.42], [-0.09, 2.81, 23.43], [-2.17, 2.99, 25.65], [-2.23, 5.82, 25.86], [0.05, 6.13, 27.62], [-0.39, 2.76, 27.66], [-4.46, 6.35, 46.48], [-6.39, 5.43, 47.01], [-7.39, 6.13, 45.15], [-3.09, 5.38, 45.1], [-4.16, 6.13, 43.27], [-6.34, 5.38, 43.29], [-7.4, 6.13, 41.48], [-3.09, 5.38, 41.48], [-4.16, 6.13, 39.66], [-6.33, 5.38, 39.66], [-7.4, 6.13, 37.84], [-3.09, 5.38, 37.84], [-4.16, 6.13, 36.02], [-6.33, 5.38, 36.02], [-7.4, 6.13, 34.24], [-3.1, 5.39, 34.19], [-4.16, 6.16, 32.36], [-6.32, 5.36, 32.41], [-7.68, 6.33, 31.04], [-3.1, 5.39, 30.49], [-0.28, 3.35, 46.48], [-2.21, 2.43, 47.01], [-3.21, 3.13, 45.15], [1.09, 2.38, 45.1], [0.01, 3.13, 43.27], [-2.16, 2.38, 43.29], [-3.22, 3.13, 41.48], [1.08, 2.38, 41.48], [0.02, 3.13, 39.66], [-2.15, 2.38, 39.66], [-3.22, 3.13, 37.84], [1.08, 2.38, 37.84], [0.02, 3.13, 36.02], [-2.15, 2.38, 36.02], [-3.22, 3.14, 34.24], [1.09, 2.38, 34.23], [0.06, 3.12, 32.39], [-2.14, 2.38, 32.4], [-3.51, 3.29, 31.01], [1.1, 2.39, 30.6], [-2.16, 9.35, 46.48], [-4.09, 8.43, 47.01], [-5.09, 9.13, 45.15], [-0.79, 8.38, 45.1], [-1.86, 9.14, 43.27], [-4.04, 8.38, 43.29], [-5.1, 9.13, 41.48], [-0.79, 8.38, 41.48], [-1.86, 9.13, 39.66], [-4.03, 8.38, 39.66], [-5.1, 9.13, 37.84], [-0.79, 8.38, 37.84], [-1.86, 9.13, 36.02], [-4.03, 8.38, 36.02], [-5.1, 9.13, 34.2], [-0.79, 8.38, 34.24], [-1.89, 9.11, 32.44], [-4.04, 8.39, 32.34], [-5.17, 9.21, 30.57], [-0.88, 8.42, 30.6], [2.02, 6.35, 46.48], [0.09, 5.43, 47.01], [-0.91, 6.13, 45.15], [3.39, 5.38, 45.1], [2.32, 6.13, 43.27], [0.14, 5.38, 43.29], [-0.92, 6.13, 41.48], [3.38, 5.38, 41.48], [2.32, 6.13, 39.66], [0.15, 5.38, 39.66], [-0.92, 6.13, 37.84], [3.38, 5.38, 37.84], [2.32, 6.13, 36.02], [0.15, 5.38, 36.02], [-0.92, 6.13, 34.23], [3.39, 5.38, 34.2], [2.34, 6.13, 32.37], [0.17, 5.36, 32.4], [-1.16, 6.32, 31.02], [3.34, 5.47, 30.52]], "relaxed_positions_A": [[-4.34, 6.07, 7.02], [0.07, 8.76, 6.75], [-1.96, 8.94, 8.63], [-6.56, 5.78, 8.82], [-4.13, 6.08, 11.09], [0.1, 8.8, 11.02], [-1.76, 8.99, 13.08], [-6.51, 5.79, 13.08], [-4.06, 5.99, 15.17], [0.11, 8.8, 15.17], [-1.76, 8.99, 17.26], [-6.51, 5.79, 17.26], [-4.06, 5.99, 19.34], [0.11, 8.8, 19.34], [-1.76, 8.99, 21.43], [-6.51, 5.79, 21.43], [-4.12, 6.13, 23.48], [0.09, 8.78, 23.45], [-1.79, 8.99, 25.58], [-6.55, 5.81, 25.63], [-4.38, 6.07, 27.71], [0.22, 8.84, 27.43], [4.3, 6.07, 7.02], [-4.25, 8.76, 6.75], [2.08, 2.94, 8.63], [2.08, 5.78, 8.82], [-0.09, 0.08, 11.09], [-4.22, 8.8, 11.02], [2.28, 2.99, 13.08], [2.13, 5.79, 13.08], [4.58, 5.99, 15.17], [-4.21, 8.8, 15.17], [2.28, 2.99, 17.26], [2.13, 5.79, 17.26], [4.58, 5.99, 19.34], [-4.21, 8.8, 19.34], [2.28, 2.99, 21.43], [2.13, 5.79, 21.43], [-0.05, 0.08, 23.43], [-4.25, 8.81, 23.55], [2.01, 2.9, 26.07], [2.02, 5.74, 25.71], [4.25, 6.05, 27.45], [-4.34, 8.74, 28.1], [-0.02, 6.07, 7.02], [-0.21, 2.76, 6.75], [-2.24, 2.94, 8.63], [-2.24, 5.78, 8.82], [0.19, 6.08, 11.09], [-0.18, 2.79, 11.02], [-2.04, 2.99, 13.08], [-2.19, 5.79, 13.08], [0.26, 5.99, 15.17], [-0.17, 2.79, 15.17], [-2.04, 2.99, 17.26], [-2.19, 5.79, 17.26], [0.26, 5.99, 19.34], [-0.17, 2.79, 19.34], [-2.04, 2.99, 21.43], [-2.19, 5.79, 21.43], [0.17, 6.03, 23.38], [-0.11, 2.81, 23.44], [-2.22, 2.98, 25.62], [-2.28, 5.85, 25.82], [0.01, 6.18, 27.57], [-0.41, 2.76, 27.61], [-4.46, 6.34, 46.51], [-6.39, 5.42, 47.04], [-7.39, 6.12, 45.18], [-3.09, 5.37, 45.13], [-4.16, 6.12, 43.3], [-6.34, 5.37, 43.32], [-7.4, 6.12, 41.5], [-3.09, 5.37, 41.5], [-4.16, 6.12, 39.69], [-6.33, 5.37, 39.69], [-7.4, 6.12, 37.87], [-3.09, 5.37, 37.87], [-4.16, 6.12, 36.05], [-6.33, 5.37, 36.05], [-7.4, 6.12, 34.25], [-3.1, 5.38, 34.21], [-4.16, 6.15, 32.36], [-6.32, 5.35, 32.42], [-7.68, 6.32, 31.04], [-3.11, 5.37, 30.49], [-0.28, 3.34, 46.51], [-2.21, 2.42, 47.04], [-3.21, 3.12, 45.18], [1.09, 2.37, 45.13], [0.01, 3.12, 43.3], [-2.16, 2.37, 43.32], [-3.22, 3.12, 41.5], [1.08, 2.37, 41.5], [0.02, 3.12, 39.69], [-2.15, 2.37, 39.69], [-3.22, 3.12, 37.87], [1.08, 2.37, 37.87], [0.02, 3.12, 36.05], [-2.15, 2.37, 36.05], [-3.22, 3.13, 34.25], [1.08, 2.37, 34.25], [0.06, 3.1, 32.4], [-2.14, 2.37, 32.42], [-3.5, 3.27, 31.01], [1.09, 2.38, 30.61], [-2.16, 9.34, 46.51], [-4.09, 8.42, 47.04], [-5.09, 9.12, 45.18], [-0.79, 8.37, 45.13], [-1.86, 9.12, 43.3], [-4.04, 8.37, 43.32], [-5.1, 9.12, 41.5], [-0.79, 8.37, 41.5], [-1.86, 9.12, 39.69], [-4.03, 8.37, 39.69], [-5.1, 9.12, 37.87], [-0.79, 8.37, 37.87], [-1.86, 9.12, 36.05], [-4.03, 8.37, 36.05], [-5.1, 9.11, 34.21], [-0.8, 8.37, 34.26], [-1.89, 9.09, 32.44], [-4.05, 8.39, 32.36], [-5.18, 9.2, 30.57], [-0.88, 8.4, 30.61], [2.02, 6.34, 46.51], [0.09, 5.42, 47.04], [-0.91, 6.12, 45.18], [3.39, 5.37, 45.13], [2.32, 6.12, 43.3], [0.14, 5.37, 43.32], [-0.92, 6.12, 41.5], [3.38, 5.37, 41.5], [2.32, 6.12, 39.69], [0.15, 5.37, 39.69], [-0.92, 6.12, 37.87], [3.38, 5.37, 37.87], [2.32, 6.12, 36.05], [0.15, 5.37, 36.05], [-0.92, 6.12, 34.25], [3.38, 5.37, 34.23], [2.33, 6.12, 32.38], [0.16, 5.35, 32.43], [-1.16, 6.29, 31.02], [3.34, 5.45, 30.53]], "largest_force_eV_per_A": 0.012}, "notes_on_the_results": {"warnings": ["The comparison with measurements had no search of the whole zone, and took every spin–orbit shift from r²SCAN, so it doesn't test how the edges of GeTe are found here."]}, "run_times": ["structure search with the learned potential PET-MAD and D3 (146 atoms): 216 s on 16 vCPUs (AMD EPYC).", "r²SCAN+rVV10 potentials and edges of a bulk crystal in our DFT code, 2 runs (2 atoms): 5 to 11 s each on 16 vCPUs (AMD EPYC, Intel Xeon).", "HSE06 band edges of a bulk crystal in our DFT code, 2 runs (2 atoms): 9 to 11 s each on 16 vCPUs (AMD EPYC).", "r²SCAN+rVV10 relaxation of a slab in our DFT code, 3 runs (66 to 146 atoms): 62 to 472 s each on 16 vCPUs (Intel Xeon).", "r²SCAN+rVV10 single point of a slab in our DFT code, 3 runs (66 to 146 atoms): 60 to 307 s each on 16 vCPUs (Intel Xeon).", "HSE06 band edges of GeTe, at listed points and over the zone, in our DFT code (2 atoms): 11 s on 16 vCPUs (AMD EPYC).", "HSE06 band edges of GeTe over the zone, without and with spin–orbit coupling, each started from r²SCAN, in our DFT code (2 atoms): 110 s on 16 vCPUs (Intel Xeon).", "HSE06 band edges of BeSe, at listed points and over the zone, in our DFT code (2 atoms): 7 s on 16 vCPUs (AMD EPYC)."]}